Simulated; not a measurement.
{"formula": "SrCuN", "space_group": "C2/c", "property": "elastic stiffness", "method": {"name": "r²SCAN, from the stresses under strains of about 1% with the atoms relaxed, at 0 K", "program": "dft", "known_error": "In our tests of r²SCAN on semiconductors and insulators without moments, the bulk modulus was typically 6% from the measured one (167 crystals), and the shear modulus 4%, mostly too high (57)."}, "notes": ["The constants are the independent ones, in Voigt's notation, with x along a and y in the plane of a and b.", "The first three moduli are a polycrystal's, as Hill's means of Reuss's and Voigt's bounds, and they give the sound speeds and the Debye temperature. The hydrostatic bulk modulus is a single crystal's, in the limit of zero pressure. The minimum conductivity is Cahill's estimate of what vibrations alone would carry in the same solid fully disordered, at high temperature, and isn't the crystal's.", "An elastically stable crystal can still have unstable vibrations."], "structure": {"cell": {"a": 13.924, "b": 5.345, "c": 8.946, "beta": 103.41}, "sites": [["Sr", "4e", 0, 0.2719, 0.25], ["Sr", "8f", 0.1682, 0.2366, 0.6262], ["Cu", "4c", 0.25, 0.25, 0], ["Cu", "8f", 0.0723, 0.2448, 0.9333], ["N", "4a", 0, 0, 0], ["N", "8f", 0.1615, 0.4797, 0.884]], "relaxed_in": "r²SCAN", "starting_structure": "a guess, made by putting other elements into another crystal's structure, and relaxing or resizing it with learned potentials"}, "values": {"bulk_modulus_GPa": 68.4, "shear_modulus_GPa": 33.8, "young_modulus_GPa": 87.1, "poisson_ratio": 0.29, "elastically_stable": true, "elastic_constants_GPa": {"C11": 110, "C12": 51.4, "C13": 41.6, "C22": 108, "C23": 52.2, "C33": 108, "C44": 34.6, "C55": 33.0, "C66": 43.5, "C15": -0.6, "C25": -3.3, "C35": 0.1, "C46": -2.3}, "density_g_per_cm3": 5.08, "hydrostatic_bulk_modulus_GPa": 68.3, "bulk_modulus_bounds_GPa": [68.3, 68.5], "shear_modulus_bounds_GPa": [33.4, 34.3], "universal_anisotropy_index": 0.14, "bulk_over_shear_modulus": 2.02, "young_moduli_along_x_y_z_GPa": [82.5, 71.8, 79.5], "linear_compressibilities_along_x_y_z_per_TPa": [5.07, 4.36, 5.19], "longitudinal_sound_speed_km_per_s": 4.73, "transverse_sound_speed_km_per_s": 2.58, "mean_sound_speed_km_per_s": 2.88, "debye_temperature_K": 327, "minimum_lattice_thermal_conductivity_W_per_m_K": 0.8}, "ground_state": {"method": "r²SCAN", "program": "dft", "energy_above_hull_meV_per_atom": 0, "magnetic_order": "none"}, "notes_on_the_results": {"notes": ["The remaining notes are on the crystal's structure and ground state.", "At its size, the gap in r²SCAN is typically 20 to 40% too narrow, by our tests, and can be under half the real one."]}, "run_times": {"this_property": ["r²SCAN relaxation in a fixed cell for the elastic constants, 9 runs (18 atoms, 192 k-points): from 21 s (2 steps) to 87 s (4 steps) on 16 vCPUs, summing to 6.3 min."]}}